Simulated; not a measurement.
{"formula": "La21Cr8Sn7C12", "space_group": "R3m", "property": "orbital make-up of the electronic states", "method": {"name": "r²SCAN, with Löwdin's projections of the states", "program": "our DFT code", "known_error": "In our tests on 61 crystals, our DFT code and VASP agreed within 0.05 eV on a centre and 1 point on a share nine times in ten, but another choice of orbitals often changes a share by 10 to 60% of itself, and typically moves a centre by 0.1 eV, or by 0.3 for an early metal's d and 0.7 for a metal's p."}, "notes": ["Our DFT code projects the states on free atoms' orbitals, made orthogonal by Löwdin's method, and our own script averages over energy, so counts and shares are approximate.", "A shell's centre is the mean energy of the middle 80% of its filled states, over all its element's atoms, and its marks are the means around their 10% and 90% points. Its count includes its share of the bonds, so a formally empty shell has one too.", "Energies are from the Fermi level, and states are counted down to −12 eV, or −17 for La 5d, Cr 3d, Sn 5s, Sn 5p and C 2p. A shell may have gaps between its marks, so its centre is a mean and needn't be a level. Weight in a distant band can pull a mark far out, and the centre too.", "Densities of states are of both spins, and are converged to about 5%, except beside narrow peaks and in dips. Those at the Fermi level are averaged over about 0.1 eV, so beside a steep edge they take in its tail.", "The rest of the states lies in shells that aren't named, such as most elements' outer s, or in no orbital, as between the atoms. Most metals' empty p shells aren't projected on, so their neighbours' counts and shares take in part of that weight.", "The d shell of La is wide enough to take in part of the neighbours' states, so its weight in the filled states and at the Fermi level can be too high.", "The f shell of La is empty in the free atom, so its count is mixed in from other states, and its weight in the filled states and at the Fermi level depends much on the projection.", "These states are calculated without spin–orbit coupling, which would split Sn 5p.", "The remaining notes are on the crystal's structure and ground state.", "r²SCAN can give a metal moments that are too large, or that the real one lacks, and can choose the wrong order."], "values": {"filled_shells": {"La 5d": {"electrons_per_atom": 2.0, "centre_eV": -2.04, "lower_mark_eV": null, "upper_mark_eV": -0.5}, "La 4f": {"electrons_per_atom": 0.1, "centre_eV": -1.7, "lower_mark_eV": -5.2, "upper_mark_eV": -0.4}, "Cr 3d": {"electrons_per_atom": 4.9, "centre_eV": -2.5, "lower_mark_eV": null, "upper_mark_eV": -0.6}, "Sn 5s": {"electrons_per_atom": 1.4, "centre_eV": -6.72, "lower_mark_eV": -7.0, "upper_mark_eV": -5.9}, "Sn 5p": {"electrons_per_atom": 3.2, "centre_eV": -1.28, "lower_mark_eV": -2.2, "upper_mark_eV": -0.6}, "C 2p": {"electrons_per_atom": 3.2, "centre_eV": -2.88, "lower_mark_eV": -4.0, "upper_mark_eV": -1.4}}, "states_at_the_fermi_level_per_eV_per_atom": 0.18, "mean_states_per_eV_per_atom_in_ranges_from_the_fermi_level": {"−1.5 to 0 eV": 0.74, "−0.3 to 0 eV": 0.28, "0 to 0.3 eV": 0.52, "0 to 1.5 eV": 0.81}, "shares_at_the_fermi_level_percent": {"La 5d": 56, "Cr 3d": 22, "C 2p": 6, "Sn 5p": 6, "La 4f": 5, "the rest": 4}, "states_at_the_fermi_level_per_eV_per_atom_of_its_element": {"La 5d": 0.23, "La 4f": 0.022, "Cr 3d": 0.25, "Sn 5s": 0.002, "Sn 5p": 0.078, "C 2p": 0.045}}, "structure": {"cell": {"a": 11.781, "c": 28.923}, "sites": [["La", "3a", 0, 0, 0], ["La", "3a", 0, 0, 0.1331], ["La", "3a", 0, 0, 0.2669], ["La", "9b", 0.1115, 0.8885, 0.5206], ["La", "9b", 0.1553, 0.8447, 0.845], ["La", "9b", 0.1795, 0.8205, 0.0887], ["La", "9b", 0.2199, 0.7801, 0.4134], ["La", "18c", 0.0039, 0.3334, 0.9669], ["Cr", "3a", 0, 0, 0.4352], ["Cr", "3a", 0, 0, 0.8271], ["Cr", "9b", 0.0753, 0.9247, 0.3649], ["Cr", "9b", 0.2581, 0.7419, 0.5693], ["Sn", "3a", 0, 0, 0.6346], ["Sn", "9b", 0.1394, 0.8606, 0.2033], ["Sn", "9b", 0.194, 0.806, 0.7309], ["C", "9b", 0.0943, 0.9057, 0.4329], ["C", "9b", 0.0947, 0.9053, 0.9311], ["C", "9b", 0.2383, 0.7617, 0.5035], ["C", "9b", 0.2401, 0.7599, 0.001]], "relaxed_in": "r²SCAN", "starting_structure": "a guess, made by putting other elements into another crystal's structure, and relaxing or resizing it with learned potentials"}, "ground_state": {"method": "r²SCAN", "program": "our DFT code", "energy_above_hull_meV_per_atom": 0, "magnetic_order": "ferrimagnetic"}, "notes_on_the_results": {"notes": ["Part of La 5d lies far down, among the s bands, which pull its lower mark down to −6.8 eV, so that isn't given as a value.", "Part of Cr 3d lies far down, among the s bands, which pull its lower mark down to −5.5 eV, so that isn't given as a value.", "Within 1.5 eV of the Fermi level the density of states, per eV and atom and averaged over about 0.1 eV, is highest (1.20) at the upper end of that range. Within 1.5 eV of the Fermi level it is lowest (0.18) at −0.05 eV.", "The remaining notes are on the crystal's structure and ground state.", "The crystal's relaxation began in space group Fm-3m with 48 atoms in the primitive cell, and didn't keep that symmetry."]}, "run_times": {"this_property": ["Our DFT code, r²SCAN single point with density of states (48 atoms, 4×4×4 k-mesh, 7×7×7 k-mesh for the density of states, spin-polarised): 30 min on 16 vCPUs (Intel Xeon)."]}}